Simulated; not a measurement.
{"material": "Fm-3m ZrC(100) on R-3m Ba₂NF(0001)", "family": "metals on semiconductors and insulators", "design": {"substrate": "Ba2NF", "film": "ZrC", "fit": 1}, "method": "One abrupt interface between two stoichiometric slabs in vacuum, at 0 K, with the film strained to the substrate. Indices are on the axes of each space group's standard setting. Each crystal was relaxed beforehand in r²SCAN+rVV10 in VASP. The learned potential PET-MAD ranked its faces and endings, and with D3 chose the arrangement, and but for magnetic metals and some other magnets set the film's thinning and inner displacements and each slab's far face, which DFT holds as they are. r²SCAN+rVV10 in our DFT code (PAW, 480 eV, dipole correction) relaxed up to 6 Å on each side of the interface, and the same atoms of each slab alone, for up to three pairs of endings. The values are those of the pair with the highest work of separation less the cost of its two cuts, which is the potential's less what the bare slabs gain in DFT. Band edges are those of the unstrained bulk crystals in HSE06, plus any spin–orbit shift from r²SCAN in VASP, lined up by the atoms' potentials in each slab's middle, and followed to the interface along any field there.", "check_against_measurements": {"summary": "The barriers were compared with published measurements on 249 pairs, whatever face was measured and with a pair's two barriers related by its measured gap, and were 0.45 eV off for electrons and 0.53 for holes (root mean square), with the largest misses on wide gaps. Their differences between two substrates under one metal beat predicting none, though for electrons only narrowly without the gaps of over 5 eV, but those between two metals on one substrate didn't: they were 0.44 eV off against 0.38, though 70% of those measured at 0.2 eV or more had the right sign. The works were compared with those of 62 pairs, mostly from liquid drops on ceramics or glass and then raised by 28% (the median by which the solid metals' calculated surface energies exceed their liquids' measured surface tensions), and were 0.76 J/m² too high on average, most of all on nitrides, SiC and diamond, and their differences were worse than predicting none (1.04 against 0.54 J/m²). The dipole is unchecked. Where two metals' barriers were calculated to differ by 0.65 eV or more, the measured difference was typically a third of that, so a ranking of metals is the calculation's, and may not hold in real contacts. The 25 electron barriers that were calculated at 0.6 eV or less, with 1.5 eV or more for holes, were 0.5 eV too low on average. About a fifth of the library was added after this comparison: most of its magnets, ordered alloys and semimetals, every crystal of over 24 atoms, and those with Pr, Nd or a noble gas. Eleven electron barriers with those metals, seven of them Cr's, were then 0.77 eV off, or 0.43 without Cr on BN, which was 2.2 eV too low. Three more were stopped unfinished.", "properties": {"electron barrier": {"bar": "missed, with an error in a change of substrate of 0.63 eV, against a bar of 0.40 and 1.31 for predicting no change", "least_change_taken_as_resolved": "0.65 eV"}, "hole barrier": {"bar": "missed, with an error in a change of substrate of 0.80 eV, against a bar of 0.40 and 1.71 for predicting no change", "least_change_taken_as_resolved": "0.8 eV"}}, "failed": {"a barrier's change between two metals on one substrate": "an error of 0.44 eV, against a bar of 0.40 and 0.38 for predicting no change", "work of separation": "an error in a change of 1.04 J/m², against a bar of 0.45 and 0.54 for predicting no change"}}, "warnings": ["Nothing tests how far the two crystals would react in time, or whether this interface could be grown. Other faces, endings or oxygen contents can give very different values."], "caution": "Some of these results are doubtful; see the notes after them.", "substrate": {"formula": "Ba2NF", "space_group": "R-3m", "lattice_lengths_A": [3.977, 3.977, 19.709], "face": "(0001)", "cells_in_the_ending": 2, "outer_planes_before_relaxing": "F, Ba₂ at 1.8 Å", "on_the_relaxed_bare_face": "each element's outermost atom lies at a depth of 0.0 Å for F, 1.3 Å for Ba and 2.7 Å for N", "hse06_gap_eV": 1.84, "r2scan_rvv10_gap_without_spin_orbit_coupling_eV": 1.1, "spin_orbit_coupling_included": true, "bare_ionisation_energy_eV": 3.39, "bare_electron_affinity_eV": 1.55}, "film": {"formula": "ZrC", "space_group": "Fm-3m", "lattice_lengths_A": [4.705, 4.705, 4.705], "face": "(100)", "cells_in_the_ending": 1, "outer_planes_before_relaxing": "ZrC, ZrC at 2.4 Å", "on_the_relaxed_bare_face": "each element's outermost atom lies at a depth of 0.0 Å for C and 0.1 Å for Zr", "note": "The lattice lengths are the unstrained crystal's, and the bare levels the strained film's.", "bare_work_function_eV": 4.13}, "fit": "10 cells of ZrC(100) on 8 of Ba₂NF(0001), with [011] along [1-100], in 109.6 Å² and 228 atoms; the film is strained by +3.5% and −4.4% in the plane and +0.2% along its normal", "values": {"electron_barrier_eV": 1.25, "hole_barrier_eV": 0.59, "work_of_separation_J_per_m2": 0.92, "shortest_distance_across_A": 2.2, "interface_dipole_eV": 1.33}, "standard_errors": {}, "definitions": {"electron_barrier_eV": "The substrate's conduction edge less the Fermi level.", "hole_barrier_eV": "The Fermi level less the substrate's valence edge.", "work_of_separation_J_per_m2": "The energy to part the interface into two relaxed slabs, with the film still strained.", "shortest_distance_across_A": "The shortest distance between an atom of the substrate and one of the film.", "interface_dipole_eV": "How far joining raises the film's levels against the substrate's, from where a common vacuum level puts them."}, "search": ["the learned potential PET-MAD, with D3's dispersion, relaxed 32 placings, and has a work of separation of 1.07 J/m² for this one", "Ba₂NF(0001) is made neutral by a partly filled outer plane, and ends, before relaxing and in 2 cells of its face, in F, Ba₂ at 1.8 Å", "ZrC ends, before relaxing and in one cell of its face, in ZrC, ZrC at 2.4 Å"], "other_endings": [], "bonding": "shortest distance across 2.20 Å (Zr–F, the film's atom first); contacts within 1.17 times their covalent radii and 0.7 Å of both atoms' shortest: Zr–F 3.7 per nm² at 2.20–2.23 Å, Zr–Ba 5.5 per nm² at 3.74–4.10 Å", "structure": {"cell_A": [[-5.965, -3.444, 0.0], [7.954, -13.776, 0.0], [0.0, 0.0, 50.4]], "symbols": "F Ba Ba N N Ba Ba F F Ba Ba N N Ba Ba F F Ba Ba N N Ba Ba F F Ba Ba N N Ba Ba F F Ba Ba N N Ba Ba F F Ba Ba N N Ba Ba F F Ba Ba N N Ba Ba F F Ba Ba N N Ba Ba F F Ba Ba N N Ba Ba F F Ba Ba N N Ba Ba F F Ba Ba N N Ba Ba F F Ba Ba N N Ba Ba F F Ba Ba N N Ba Ba F F Ba Ba N N Ba Ba F F Ba Ba N N Ba Ba F F Ba Ba N N Ba Ba F Zr C Zr C Zr C Zr C Zr C Zr C Zr C Zr C Zr C Zr C Zr C Zr C Zr C Zr C Zr C Zr C Zr C Zr C Zr C Zr C Zr C Zr C Zr C Zr C Zr C Zr C Zr C Zr C Zr C Zr C Zr C Zr C Zr C Zr C Zr C Zr C Zr C Zr C Zr C Zr C Zr C Zr C Zr C Zr C Zr C Zr C Zr C Zr C Zr C Zr C", "substrate_atoms": 128, "positions_from_the_learned_potential_A": [[1.97, -8.04, 6.66], [0.04, -9.17, 8.02], [3.92, -9.22, 7.92], [1.97, -10.33, 9.41], [3.97, -6.88, 9.64], [-0.02, -11.49, 11.02], [2.02, -8.02, 10.98], [3.98, -9.18, 12.88], [-0.0, -9.18, 12.88], [1.99, -10.33, 14.67], [3.98, -6.89, 14.67], [1.99, -8.04, 16.17], [-0.0, -11.48, 16.17], [0.0, -9.18, 17.67], [3.98, -9.18, 17.67], [3.98, -6.89, 19.45], [1.99, -10.33, 19.45], [1.99, -8.04, 21.24], [-0.0, -11.48, 21.24], [3.98, -9.18, 22.74], [-0.0, -9.18, 22.74], [1.99, -10.33, 24.24], [-1.99, -10.33, 24.24], [-0.0, -11.48, 26.02], [1.99, -8.04, 26.02], [3.96, -9.22, 27.91], [-0.03, -9.19, 27.88], [5.96, -10.33, 29.44], [1.97, -10.35, 29.21], [3.87, -11.55, 30.87], [-0.04, -11.51, 30.9], [4.09, -9.31, 32.15], [-0.02, -4.6, 6.66], [-1.95, -5.72, 8.02], [1.93, -5.78, 7.92], [-0.01, -6.89, 9.41], [1.98, -3.44, 9.64], [-2.01, -8.05, 11.02], [0.03, -4.57, 10.98], [1.99, -5.74, 12.88], [-1.99, -5.74, 12.88], [-0.0, -6.89, 14.67], [1.99, -3.44, 14.67], [-0.0, -4.59, 16.17], [-1.99, -8.04, 16.17], [-1.99, -5.74, 17.67], [1.99, -5.74, 17.67], [1.99, -3.44, 19.45], [-0.0, -6.89, 19.45], [-0.0, -4.59, 21.24], [-1.99, -8.04, 21.24], [1.99, -5.74, 22.74], [-1.99, -5.74, 22.74], [0.0, -6.89, 24.24], [-3.98, -6.89, 24.24], [-1.99, -8.04, 26.02], [-0.0, -4.59, 26.02], [1.98, -5.77, 28.02], [-1.96, -5.73, 27.98], [-1.95, -10.35, 29.44], [0.0, -6.84, 29.37], [1.95, -8.2, 30.92], [-1.99, -8.05, 31.01], [2.32, -6.1, 32.25], [5.95, -14.93, 6.66], [-3.94, -2.28, 8.02], [-0.06, -2.33, 7.92], [-2.0, -3.45, 9.41], [7.94, -13.77, 9.64], [-4.0, -4.6, 11.02], [5.99, -14.9, 10.98], [0.0, -2.3, 12.88], [-3.98, -2.3, 12.88], [-1.99, -3.44, 14.67], [-0.0, -0.0, 14.67], [-1.99, -1.15, 16.17], [-3.98, -4.59, 16.17], [-3.98, -2.3, 17.67], [0.0, -2.3, 17.67], [0.0, -0.0, 19.45], [-1.99, -3.44, 19.45], [-1.99, -1.15, 21.24], [-3.98, -4.59, 21.24], [-0.0, -2.3, 22.74], [-3.98, -2.3, 22.74], [-1.99, -3.44, 24.24], [-5.97, -3.44, 24.24], [-3.98, -4.59, 26.02], [-1.99, -1.15, 26.02], [-0.02, -2.3, 28.01], [-4.0, -2.34, 27.88], [-3.97, -6.87, 29.64], [-1.93, -3.48, 29.39], [0.03, -4.57, 31.04], [-3.97, -4.61, 31.01], [-0.15, -1.81, 32.24], [3.96, -11.49, 6.66], [2.03, -12.61, 8.02], [5.9, -12.67, 7.92], [3.96, -13.78, 9.41], [5.96, -10.33, 9.64], [1.96, -14.93, 11.02], [4.0, -11.46, 10.98], [5.97, -12.63, 12.88], [1.99, -12.63, 12.88], [3.98, -13.78, 14.67], [5.97, -10.33, 14.67], [3.98, -11.48, 16.17], [1.99, -14.92, 16.17], [1.99, -12.63, 17.67], [5.97, -12.63, 17.67], [5.97, -10.33, 19.45], [3.98, -13.78, 19.45], [3.98, -11.48, 21.24], [1.99, -14.92, 21.24], [5.97, -12.63, 22.74], [1.99, -12.63, 22.74], [3.98, -13.78, 24.24], [0.0, -13.78, 24.24], [1.99, -14.92, 26.02], [3.98, -11.48, 26.02], [5.93, -12.65, 27.9], [1.94, -12.66, 27.85], [1.99, -17.17, 29.41], [3.96, -13.8, 29.21], [5.79, -14.89, 30.92], [1.95, -14.97, 30.89], [5.92, -12.49, 32.15], [-0.24, -8.42, 43.66], [-2.52, -7.91, 43.74], [-2.52, -7.9, 41.37], [-0.24, -8.42, 41.4], [-0.23, -8.42, 39.05], [-2.52, -7.91, 39.05], [-2.52, -7.92, 36.73], [-0.24, -8.43, 36.69], [-0.24, -8.41, 34.49], [-2.5, -7.87, 34.38], [-1.83, -5.67, 43.66], [-4.11, -5.15, 43.74], [-4.11, -5.15, 41.37], [-1.83, -5.67, 41.4], [-1.83, -5.67, 39.05], [-4.11, -5.15, 39.05], [-4.13, -5.14, 36.73], [-1.83, -5.67, 36.72], [-1.82, -5.66, 34.51], [-4.08, -5.15, 34.38], [-3.42, -2.91, 43.66], [2.25, -16.17, 43.74], [2.25, -16.17, 41.37], [-3.42, -2.91, 41.4], [-3.42, -2.91, 39.05], [2.25, -16.17, 39.05], [2.23, -16.17, 36.7], [-3.42, -2.91, 36.69], [-3.41, -2.92, 34.48], [2.27, -16.18, 34.31], [2.94, -13.93, 43.66], [0.66, -13.42, 43.74], [0.66, -13.41, 41.37], [2.94, -13.93, 41.4], [2.95, -13.93, 39.05], [0.66, -13.42, 39.05], [0.64, -13.43, 36.69], [2.94, -13.93, 36.66], [2.94, -13.94, 34.45], [0.67, -13.41, 34.29], [1.35, -11.18, 43.66], [-0.93, -10.66, 43.74], [-0.93, -10.66, 41.37], [1.35, -11.18, 41.4], [1.36, -11.18, 39.05], [-0.93, -10.66, 39.05], [-0.95, -10.68, 36.7], [1.35, -11.18, 36.66], [1.35, -11.17, 34.45], [-0.93, -10.64, 34.31], [2.74, -6.7, 43.66], [0.46, -6.19, 43.74], [0.46, -6.18, 41.37], [2.75, -6.7, 41.4], [2.75, -6.7, 39.05], [0.46, -6.18, 39.05], [0.47, -6.19, 36.73], [2.75, -6.7, 36.68], [2.73, -6.67, 34.36], [0.41, -6.18, 34.39], [1.15, -3.95, 43.66], [-1.13, -3.43, 43.74], [-1.13, -3.43, 41.37], [1.16, -3.95, 41.4], [1.16, -3.94, 39.05], [-1.13, -3.43, 39.05], [-1.13, -3.41, 36.73], [1.16, -3.94, 36.69], [1.16, -3.94, 34.5], [-1.14, -3.48, 34.39], [-0.44, -1.19, 43.66], [5.23, -14.45, 43.74], [5.23, -14.45, 41.37], [-0.44, -1.19, 41.4], [-0.43, -1.19, 39.05], [5.23, -14.45, 39.05], [5.25, -14.43, 36.7], [-0.43, -1.19, 36.68], [-0.42, -1.21, 34.35], [5.24, -14.49, 34.32], [5.93, -12.21, 43.66], [3.64, -11.7, 43.74], [3.64, -11.69, 41.37], [5.93, -12.21, 41.4], [5.93, -12.21, 39.05], [3.64, -11.69, 39.05], [3.66, -11.68, 36.69], [5.93, -12.21, 36.66], [5.93, -12.22, 34.32], [3.63, -11.7, 34.3], [4.34, -9.46, 43.66], [2.05, -8.94, 43.74], [2.05, -8.94, 41.37], [4.34, -9.46, 41.4], [4.34, -9.46, 39.05], [2.05, -8.94, 39.05], [2.07, -8.93, 36.7], [4.34, -9.46, 36.67], [4.32, -9.44, 34.32], [2.02, -8.92, 34.32]], "relaxed_positions_A": [[1.97, -8.04, 6.66], [0.04, -9.17, 8.02], [3.92, -9.22, 7.92], [1.97, -10.33, 9.41], [3.97, -6.88, 9.64], [-0.02, -11.49, 11.02], [2.02, -8.02, 10.98], [3.98, -9.18, 12.88], [0.0, -9.18, 12.88], [1.99, -10.33, 14.67], [3.98, -6.89, 14.67], [1.99, -8.04, 16.17], [0.0, -11.48, 16.17], [0.0, -9.18, 17.67], [3.98, -9.18, 17.67], [3.98, -6.89, 19.45], [1.99, -10.33, 19.45], [1.99, -8.04, 21.24], [0.0, -11.48, 21.24], [3.98, -9.18, 22.74], [0.0, -9.18, 22.74], [1.99, -10.33, 24.24], [-1.99, -10.33, 24.24], [0.0, -11.48, 26.02], [1.99, -8.04, 26.02], [3.96, -9.21, 27.81], [-0.03, -9.18, 27.81], [5.95, -10.34, 29.39], [1.98, -10.34, 29.13], [3.88, -11.54, 30.81], [-0.05, -11.51, 30.82], [4.09, -9.32, 32.11], [-0.02, -4.6, 6.66], [-1.95, -5.72, 8.02], [1.93, -5.78, 7.92], [-0.01, -6.89, 9.41], [1.98, -3.44, 9.64], [-2.01, -8.05, 11.02], [0.03, -4.57, 10.98], [1.99, -5.74, 12.88], [-1.99, -5.74, 12.88], [0.0, -6.89, 14.67], [1.99, -3.44, 14.67], [0.0, -4.59, 16.17], [-1.99, -8.04, 16.17], [-1.99, -5.74, 17.67], [1.99, -5.74, 17.67], [1.99, -3.44, 19.45], [0.0, -6.89, 19.45], [0.0, -4.59, 21.24], [-1.99, -8.04, 21.24], [1.99, -5.74, 22.74], [-1.99, -5.74, 22.74], [0.0, -6.89, 24.24], [-3.98, -6.89, 24.24], [-1.99, -8.04, 26.02], [0.0, -4.59, 26.02], [1.98, -5.75, 27.94], [-1.96, -5.73, 27.91], [-1.96, -10.36, 29.37], [0.01, -6.83, 29.31], [1.96, -8.2, 30.85], [-1.99, -8.06, 30.92], [2.33, -6.11, 32.2], [5.95, -14.93, 6.66], [-3.94, -2.28, 8.02], [-0.06, -2.33, 7.92], [-2.0, -3.45, 9.41], [7.94, -13.77, 9.64], [-4.0, -4.6, 11.02], [5.99, -14.9, 10.98], [0.0, -2.3, 12.88], [-3.98, -2.3, 12.88], [-1.99, -3.44, 14.67], [0.0, 0.0, 14.67], [-1.99, -1.15, 16.17], [-3.98, -4.59, 16.17], [-3.98, -2.3, 17.67], [0.0, -2.3, 17.67], [0.0, 0.0, 19.45], [-1.99, -3.44, 19.45], [-1.99, -1.15, 21.24], [-3.98, -4.59, 21.24], [0.0, -2.3, 22.74], [-3.98, -2.3, 22.74], [-1.99, -3.44, 24.24], [-5.97, -3.44, 24.24], [-3.98, -4.59, 26.02], [-1.99, -1.15, 26.02], [-0.01, -2.3, 27.93], [-3.99, -2.33, 27.81], [-3.97, -6.89, 29.58], [-1.93, -3.46, 29.31], [0.03, -4.58, 30.99], [-3.99, -4.59, 30.92], [-0.14, -1.82, 32.2], [3.96, -11.49, 6.66], [2.03, -12.61, 8.02], [5.9, -12.67, 7.92], [3.96, -13.78, 9.41], [5.96, -10.33, 9.64], [1.96, -14.93, 11.02], [4.0, -11.46, 10.98], [5.97, -12.63, 12.88], [1.99, -12.63, 12.88], [3.98, -13.78, 14.67], [5.97, -10.33, 14.67], [3.98, -11.48, 16.17], [1.99, -14.92, 16.17], [1.99, -12.63, 17.67], [5.97, -12.63, 17.67], [5.97, -10.33, 19.45], [3.98, -13.78, 19.45], [3.98, -11.48, 21.24], [1.99, -14.92, 21.24], [5.97, -12.63, 22.74], [1.99, -12.63, 22.74], [3.98, -13.78, 24.24], [0.0, -13.78, 24.24], [1.99, -14.92, 26.02], [3.98, -11.48, 26.02], [5.94, -12.64, 27.81], [1.95, -12.66, 27.77], [1.98, -17.18, 29.37], [3.97, -13.79, 29.13], [5.81, -14.88, 30.85], [1.94, -14.96, 30.82], [5.91, -12.48, 32.11], [-0.25, -8.42, 43.67], [-2.53, -7.91, 43.74], [-2.53, -7.9, 41.37], [-0.24, -8.42, 41.41], [-0.24, -8.42, 39.05], [-2.53, -7.91, 39.05], [-2.53, -7.92, 36.73], [-0.24, -8.42, 36.68], [-0.24, -8.41, 34.47], [-2.51, -7.87, 34.37], [-1.84, -5.67, 43.67], [-4.12, -5.15, 43.74], [-4.12, -5.15, 41.37], [-1.84, -5.67, 41.41], [-1.83, -5.67, 39.05], [-4.12, -5.15, 39.05], [-4.13, -5.14, 36.73], [-1.83, -5.67, 36.71], [-1.83, -5.67, 34.48], [-4.08, -5.15, 34.36], [-3.43, -2.91, 43.67], [2.24, -16.17, 43.74], [2.24, -16.17, 41.37], [-3.43, -2.91, 41.41], [-3.42, -2.91, 39.05], [2.24, -16.17, 39.05], [2.22, -16.18, 36.7], [-3.42, -2.91, 36.68], [-3.42, -2.92, 34.47], [2.26, -16.19, 34.3], [2.94, -13.93, 43.67], [0.65, -13.42, 43.74], [0.65, -13.41, 41.37], [2.94, -13.93, 41.41], [2.94, -13.93, 39.05], [0.65, -13.42, 39.05], [0.63, -13.43, 36.7], [2.94, -13.93, 36.66], [2.94, -13.94, 34.44], [0.66, -13.41, 34.28], [1.34, -11.18, 43.67], [-0.94, -10.66, 43.74], [-0.94, -10.66, 41.37], [1.35, -11.18, 41.41], [1.35, -11.18, 39.05], [-0.94, -10.66, 39.05], [-0.96, -10.68, 36.7], [1.35, -11.18, 36.66], [1.34, -11.17, 34.45], [-0.94, -10.63, 34.3], [2.74, -6.7, 43.67], [0.45, -6.19, 43.74], [0.45, -6.18, 41.37], [2.74, -6.7, 41.41], [2.74, -6.7, 39.05], [0.45, -6.18, 39.05], [0.46, -6.19, 36.73], [2.74, -6.7, 36.68], [2.72, -6.66, 34.32], [0.41, -6.17, 34.38], [1.15, -3.95, 43.67], [-1.14, -3.43, 43.74], [-1.14, -3.43, 41.37], [1.15, -3.95, 41.41], [1.15, -3.94, 39.05], [-1.14, -3.43, 39.05], [-1.14, -3.42, 36.73], [1.15, -3.94, 36.68], [1.16, -3.94, 34.49], [-1.15, -3.47, 34.38], [-0.44, -1.19, 43.67], [5.22, -14.45, 43.74], [5.22, -14.45, 41.37], [-0.44, -1.19, 41.41], [-0.44, -1.19, 39.05], [5.23, -14.45, 39.05], [5.24, -14.43, 36.7], [-0.44, -1.19, 36.68], [-0.42, -1.22, 34.32], [5.23, -14.49, 34.31], [5.92, -12.21, 43.67], [3.63, -11.7, 43.74], [3.63, -11.69, 41.37], [5.92, -12.21, 41.41], [5.92, -12.21, 39.05], [3.63, -11.69, 39.05], [3.65, -11.68, 36.7], [5.92, -12.21, 36.66], [5.92, -12.23, 34.29], [3.61, -11.71, 34.29], [4.33, -9.46, 43.67], [2.04, -8.94, 43.74], [2.04, -8.94, 41.37], [4.33, -9.46, 41.41], [4.33, -9.45, 39.05], [2.04, -8.94, 39.05], [2.07, -8.93, 36.7], [4.33, -9.46, 36.66], [4.31, -9.45, 34.29], [2.01, -8.92, 34.31]], "largest_force_eV_per_A": 0.02}, "notes_on_the_results": {"known_limit": "Against measurements of liquid metals on crystals with a gap, this method's works of separation did worse than predicting no change. They are those of ideal, clean faces, and can be many times the measured ones, above all on diamond, SiC and nitrides. Our DFT code often warns that a k-mesh, which is shifted off Γ, lacks the crystal's symmetry. For 107 bulk crystals with that warning, the HSE06 gaps were within 0.1 eV of VASP's. Its effect on the slabs is untested. ", "warnings": ["Ba₂NF's bare levels, and so the dipole, are those of its partly filled plane, and may be far from a real surface's. So may the line-up, where the crystals hardly bond."]}, "run_times": ["structure search with the learned potential PET-MAD and D3 (228 atoms): 295 s on 16 vCPUs (AMD EPYC).", "r²SCAN+rVV10 potentials and edges of a bulk crystal in our DFT code (4 atoms): 5 s on 16 vCPUs (AMD EPYC).", "HSE06 band edges of a bulk crystal in our DFT code (4 atoms): 5 s on 16 vCPUs (AMD EPYC).", "r²SCAN+rVV10 relaxation of a slab in our DFT code, 3 runs (100 to 228 atoms): 36 to 684 s each on 16 vCPUs (AMD EPYC).", "r²SCAN+rVV10 single point of a slab in our DFT code (228 atoms): 405 s on 60 vCPUs (Intel Xeon).", "r²SCAN+rVV10 single point of a slab in our DFT code, 2 runs (100 to 128 atoms): 102 to 237 s each on 16 vCPUs (AMD EPYC, Intel Xeon)."]}